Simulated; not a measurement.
{"series": "Wet etching by F⁻ with NH₄⁺, with 3 further water molecules: MH–H with two M′H₃ groups", "what_changes": "the elements M and M′", "about": "These values are gathered from the members' own records, and the series may have further members that aren't given here. A pair of members is compared in the methods that have both. The methods disagree on it if two put it in opposite orders, each by more than any stated margin, and it's otherwise too close to tell if one is within that margin. Signs are counted likewise. A percentage is null where the mean size is within the margin. Agreement between methods doesn't show that they're right.", "quantities": [{"quantity": "the free-energy barrier at 25 °C, in kJ/mol, as the largest rise from the separate reactants, their complex or an intermediate", "methods_and_checks": ["Each cluster is a free molecule, whose name gives the bond that breaks after a dash, or as atoms 1 and 2 of its SMILES, and one step's rate isn't a film's etch rate. The functionals' values are def2-TZVPD single points by PySCF 2.15.1, in SMD water unless another continuum is named, on B3LYP-D4's structures, which a learned potential proposed, and with B3LYP-D4's vibrations. Any CCSD(T) is Psi4 1.11's DLPNO, with MP2's correction to the basis limit and ωB97M-V's solvation. The separate reactants are the cluster alone, and the etchant with its waters, each at 1 mol/L but for water, which is pure. Every method's barrier is along the path whose top is the lowest found by ωB97M-V, though it may start from a minimum beside that path, and every method's highest free energy is on that same path, which needn't be the lowest by the other methods. These calculations missed their check against measurements. ωB97M-V's barriers are 13 kJ/mol (17%) off on average for molecules in water, and order 49 of 53 clearly different pairs rightly, but its differences are about as far off as the measured ones are large. Against films' etch rates it's 27 kJ/mol (30%) off for Si, Ge and their compounds, and 44 (54%) too low for metals' oxides. It orders only 24 of 35 clear pairs of films rightly, and wrongly makes nitride faster than silica in dilute HF, and Ge slower than Si in H₂O₂.", "The etchant's parts start together, and the cost of bringing them together from a dilute bath is left out."], "members": [{"member": "SiH(SiH₃)₂–H", "note": "Associative. Its zero leaves out the coming together of F⁻ and NH₄⁺ from a dilute bath, whose free energy is −6 kJ/mol by ωB97M-V at 1 mol/L, from three waters round each.", "ωB97M-V": 112.5, "PBE0-D3(BJ)": 106.1, "r²SCAN-D4": 98.5, "LC-ωPBE-D3(BJ)": 119.2, "CCSD(T)": 121.1, "ωB97M-V in C-PCM": 109.2}, {"member": "SiH(GeH₃)₂–H", "note": "Associative. Its zero leaves out the coming together of F⁻ and NH₄⁺ from a dilute bath, whose free energy is −6 kJ/mol by ωB97M-V at 1 mol/L, from three waters round each.", "ωB97M-V": 110.6, "PBE0-D3(BJ)": 102.8, "r²SCAN-D4": 97.3, "LC-ωPBE-D3(BJ)": 116.6, "ωB97M-V in C-PCM": 104.7}, {"member": "GeH(SiH₃)₂–H", "note": "Direct. Its zero leaves out the coming together of F⁻ and NH₄⁺ from a dilute bath, whose free energy is −6 kJ/mol by ωB97M-V at 1 mol/L, from three waters round each.", "ωB97M-V": 158.9, "PBE0-D3(BJ)": 152.2, "r²SCAN-D4": 142.8, "LC-ωPBE-D3(BJ)": 167.9, "ωB97M-V in C-PCM": 156.1}, {"member": "GeH(GeH₃)₂–H", "note": "Direct. Its zero leaves out the coming together of F⁻ and NH₄⁺ from a dilute bath, whose free energy is −6 kJ/mol by ωB97M-V at 1 mol/L, from three waters round each.", "ωB97M-V": 161.1, "PBE0-D3(BJ)": 151.0, "r²SCAN-D4": 146.1, "LC-ωPBE-D3(BJ)": 165.2, "ωB97M-V in C-PCM": 169.0}], "agreement": {"margin": 4.0, "all methods": {"on_each_member's_sign": {"agree": 4, "disagree": 0}, "on_each_pair's_order": {"agree": 4, "disagree": 0, "too_close_to_tell": 2}}, "PBE0-D3(BJ) against ωB97M-V": {"on_each_member's_sign": {"agree": 4, "disagree": 0}, "on_each_pair's_order": {"agree": 4, "disagree": 0, "too_close_to_tell": 2}, "mean_difference": -7.75, "mean_absolute_difference_as_percent_of_the_mean_size": 5.7, "mean_absolute_difference_in_changes_between_members_as_percent_of_their_mean_size": 6.2}, "r²SCAN-D4 against ωB97M-V": {"on_each_member's_sign": {"agree": 4, "disagree": 0}, "on_each_pair's_order": {"agree": 4, "disagree": 0, "too_close_to_tell": 2}, "mean_difference": -14.6, "mean_absolute_difference_as_percent_of_the_mean_size": 10.8, "mean_absolute_difference_in_changes_between_members_as_percent_of_their_mean_size": 4.7}, "LC-ωPBE-D3(BJ) against ωB97M-V": {"on_each_member's_sign": {"agree": 4, "disagree": 0}, "on_each_pair's_order": {"agree": 4, "disagree": 0, "too_close_to_tell": 2}, "mean_difference": 6.45, "mean_absolute_difference_as_percent_of_the_mean_size": 4.8, "mean_absolute_difference_in_changes_between_members_as_percent_of_their_mean_size": 7.8}, "ωB97M-V in C-PCM against ωB97M-V": {"on_each_member's_sign": {"agree": 4, "disagree": 0}, "on_each_pair's_order": {"agree": 4, "disagree": 0, "too_close_to_tell": 2}, "mean_difference": -1.02, "mean_absolute_difference_as_percent_of_the_mean_size": 3.7, "mean_absolute_difference_in_changes_between_members_as_percent_of_their_mean_size": 21.2}}}, {"quantity": "the path's highest free energy above the separate reactants at 25 °C, in kJ/mol", "methods_and_checks": ["Each cluster is a free molecule, whose name gives the bond that breaks after a dash, or as atoms 1 and 2 of its SMILES, and one step's rate isn't a film's etch rate. The functionals' values are def2-TZVPD single points by PySCF 2.15.1, in SMD water unless another continuum is named, on B3LYP-D4's structures, which a learned potential proposed, and with B3LYP-D4's vibrations. Any CCSD(T) is Psi4 1.11's DLPNO, with MP2's correction to the basis limit and ωB97M-V's solvation. The separate reactants are the cluster alone, and the etchant with its waters, each at 1 mol/L but for water, which is pure. Every method's barrier is along the path whose top is the lowest found by ωB97M-V, though it may start from a minimum beside that path, and every method's highest free energy is on that same path, which needn't be the lowest by the other methods. These calculations missed their check against measurements. ωB97M-V's barriers are 13 kJ/mol (17%) off on average for molecules in water, and order 49 of 53 clearly different pairs rightly, but its differences are about as far off as the measured ones are large. Against films' etch rates it's 27 kJ/mol (30%) off for Si, Ge and their compounds, and 44 (54%) too low for metals' oxides. It orders only 24 of 35 clear pairs of films rightly, and wrongly makes nitride faster than silica in dilute HF, and Ge slower than Si in H₂O₂.", "The etchant's parts start together, and the cost of bringing them together from a dilute bath is left out."], "members": [{"member": "SiH(SiH₃)₂–H", "ωB97M-V": 112.5, "PBE0-D3(BJ)": 106.1, "r²SCAN-D4": 98.5, "LC-ωPBE-D3(BJ)": 119.2, "CCSD(T)": 121.1, "ωB97M-V in C-PCM": 109.2}, {"member": "SiH(GeH₃)₂–H", "ωB97M-V": 110.6, "PBE0-D3(BJ)": 102.8, "r²SCAN-D4": 97.3, "LC-ωPBE-D3(BJ)": 116.6, "ωB97M-V in C-PCM": 104.7}, {"member": "GeH(SiH₃)₂–H", "ωB97M-V": 158.9, "PBE0-D3(BJ)": 152.2, "r²SCAN-D4": 142.8, "LC-ωPBE-D3(BJ)": 167.9, "ωB97M-V in C-PCM": 156.1}, {"member": "GeH(GeH₃)₂–H", "ωB97M-V": 161.1, "PBE0-D3(BJ)": 151.0, "r²SCAN-D4": 146.1, "LC-ωPBE-D3(BJ)": 165.2, "ωB97M-V in C-PCM": 169.0}], "agreement": {"margin": 4.0, "all methods": {"on_each_member's_sign": {"agree": 4, "disagree": 0}, "on_each_pair's_order": {"agree": 4, "disagree": 0, "too_close_to_tell": 2}}, "PBE0-D3(BJ) against ωB97M-V": {"on_each_member's_sign": {"agree": 4, "disagree": 0}, "on_each_pair's_order": {"agree": 4, "disagree": 0, "too_close_to_tell": 2}, "mean_difference": -7.75, "mean_absolute_difference_as_percent_of_the_mean_size": 5.7, "mean_absolute_difference_in_changes_between_members_as_percent_of_their_mean_size": 6.2}, "r²SCAN-D4 against ωB97M-V": {"on_each_member's_sign": {"agree": 4, "disagree": 0}, "on_each_pair's_order": {"agree": 4, "disagree": 0, "too_close_to_tell": 2}, "mean_difference": -14.6, "mean_absolute_difference_as_percent_of_the_mean_size": 10.8, "mean_absolute_difference_in_changes_between_members_as_percent_of_their_mean_size": 4.7}, "LC-ωPBE-D3(BJ) against ωB97M-V": {"on_each_member's_sign": {"agree": 4, "disagree": 0}, "on_each_pair's_order": {"agree": 4, "disagree": 0, "too_close_to_tell": 2}, "mean_difference": 6.45, "mean_absolute_difference_as_percent_of_the_mean_size": 4.8, "mean_absolute_difference_in_changes_between_members_as_percent_of_their_mean_size": 7.8}, "ωB97M-V in C-PCM against ωB97M-V": {"on_each_member's_sign": {"agree": 4, "disagree": 0}, "on_each_pair's_order": {"agree": 4, "disagree": 0, "too_close_to_tell": 2}, "mean_difference": -1.02, "mean_absolute_difference_as_percent_of_the_mean_size": 3.7, "mean_absolute_difference_in_changes_between_members_as_percent_of_their_mean_size": 21.2}}}]}